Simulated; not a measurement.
{"formula": "Y3Mg2AgAu3", "space_group": "Amm2", "property": "plasma frequency and Fermi velocity", "method": {"name": "r²SCAN", "program": "The DFT code and BoltzTraP2 26.3.1", "known_error": "In our tests on 28 metals, its plasma frequencies missed the measured ones by 13% in the median and were mostly too high, most of all in the magnets Fe and FeSn, at 1.7 and 2.6 times the measured."}, "notes": ["BoltzTraP2 interpolated the bands from 1218 irreducible k-points. The sums over the Fermi surface are at 300 K, without spin–orbit coupling. The plasma frequency is Drude's, unscreened. All electrons are taken to have one mean free path λ, which isn't calculated. Correlations that make electrons heavier are left out."], "values": {"plasma_frequency_eV": 4.09, "rms_fermi_velocity_1e5_m_per_s": 4.52, "resistivity_times_mean_free_path_1e-16_ohm_m2": 14.7, "lowest_plasma_frequency_eV": 3.56, "highest_plasma_frequency_eV": 4.85, "resistivity_times_mean_free_path_along_best_axis_1e-16_ohm_m2": 9.55, "resistivity_times_mean_free_path_along_worst_axis_1e-16_ohm_m2": 20.6}, "structure": {"cell": {"a": 3.999, "b": 13.062, "c": 7.646}, "sites": [["Y", "2a", 0, 0, 0], ["Y", "4d", 0, 0.1943, 0.3654], ["Mg", "4e", 0.5, 0.1236, 0.7015], ["Ag", "2b", 0.5, 0, 0.3197], ["Au", "2a", 0, 0, 0.5924], ["Au", "4e", 0.5, 0.1728, 0.0651]], "relaxed_in": "r²SCAN", "starting_structure": "a guess, made by putting other elements into another crystal's structure, and relaxing or resizing it with learned potentials"}, "ground_state": {"method": "r²SCAN", "program": "dft", "energy_above_hull_meV_per_atom": 0, "magnetic_order": "none"}, "notes_on_the_results": {"notes": ["The plasma frequency is 4.85 eV along a, 3.74 along b and 3.56 along c, with a root mean square of 4.09. On their own k-mesh, these sums have 0.69 states per eV and atom at the Fermi level.", "The resistivity times λ is 9.55 × 10⁻¹⁶ Ω m² along a, 19.7 along b and 20.6 along c, with a harmonic mean of 14.7."]}, "run_times": {"this_property": ["r²SCAN single point with band energies (9 atoms, 224 k-points, bands at 73 k-points): 41 s on 4 vCPUs (AMD EPYC).", "r²SCAN single point with band energies, 6 runs (9 atoms, 224 k-points): from 16 s (bands at 189 k-points) to 53 s (bands at 1,218 k-points) on 16 vCPUs (AMD EPYC), summing to 2.8 min.", "BoltzTraP2, band interpolation and Boltzmann transport, 4 runs (9 atoms, 6 bands): from 6 s (73 irreducible k-points) to 14 s (1,218 irreducible k-points) on 4 vCPUs (Intel Xeon), summing to 33 s.", "Together these used 50 vCPU-minutes."]}}